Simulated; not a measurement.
{"formula": "Ca3Au7Si4", "space_group": "Imm2", "property": "plasma frequency and Fermi velocity", "method": {"name": "r²SCAN", "program": "The DFT code and BoltzTraP2 26.3.1", "known_error": "In our tests on 28 metals, its plasma frequencies missed the measured ones by 13% in the median and were mostly too high, most of all in the magnets Fe and FeSn, at 1.7 and 2.6 times the measured."}, "notes": ["BoltzTraP2 interpolated the bands from 901 irreducible k-points. The sums over the Fermi surface are at 300 K, without spin–orbit coupling. The plasma frequency is Drude's, unscreened. All electrons are taken to have one mean free path λ, which isn't calculated. Correlations that make electrons heavier are left out."], "values": {"plasma_frequency_eV": 3.88, "rms_fermi_velocity_1e5_m_per_s": 5.72, "resistivity_times_mean_free_path_1e-16_ohm_m2": 21.8, "lowest_plasma_frequency_eV": 2.9, "highest_plasma_frequency_eV": 5.03, "resistivity_times_mean_free_path_along_best_axis_1e-16_ohm_m2": 13.2, "resistivity_times_mean_free_path_along_worst_axis_1e-16_ohm_m2": 41.0}, "structure": {"cell": {"a": 4.311, "b": 13.001, "c": 9.5}, "sites": [["Ca", "2a", 0, 0, 0], ["Ca", "4d", 0, 0.3135, 0.0044], ["Au", "2a", 0, 0, 0.4975], ["Au", "2b", 0, 0.5, 0.2118], ["Au", "2b", 0, 0.5, 0.7992], ["Au", "4d", 0, 0.1379, 0.7481], ["Au", "4d", 0, 0.3399, 0.6085], ["Si", "4d", 0, 0.1313, 0.2735], ["Si", "4d", 0, 0.3125, 0.3531]], "relaxed_in": "r²SCAN", "starting_structure": "a guess, made by putting other elements into another crystal's structure, and relaxing or resizing it with learned potentials"}, "ground_state": {"method": "r²SCAN", "program": "dft", "energy_above_hull_meV_per_atom": 31, "magnetic_order": "none"}, "notes_on_the_results": {"notes": ["The plasma frequency is 5.03 eV along a, 3.37 along b and 2.90 along c, with a root mean square of 3.88. On their own k-mesh, these sums have 0.33 states per eV and atom at the Fermi level.", "The resistivity times λ is 13.2 × 10⁻¹⁶ Ω m² along a, 26.7 along b and 41.0 along c, with a harmonic mean of 21.8."]}, "run_times": {"this_property": ["r²SCAN single point with band energies, 7 runs (14 atoms, 189 k-points): from 13 s (bands at 54 k-points) to 77 s (bands at 901 k-points) on 16 vCPUs, summing to 5.9 min.", "BoltzTraP2, band interpolation and Boltzmann transport, 4 runs (14 atoms, 6 bands): from 5 s (54 irreducible k-points) to 12 s (901 irreducible k-points) on 4 vCPUs (AMD EPYC), summing to 30 s.", "Together these used 96 vCPU-minutes."]}}